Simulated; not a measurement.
{"formula": "Rb3Pt2O6", "space_group": "R-3", "property": "magnetic ground state among collinear orders", "method": {"name": "r²SCAN", "program": "dft", "known_error": "On oxides and halides that come out as metals without a U in our tests, it told rightly whether a magnet has a net moment or is an antiferromagnet in 25 of 44, and gave moments to 32 of 38 that have no magnetic order. Its competing phases and elements may have used any of our builds. Put on one zero, their energies agreed within 0.13 meV per atom in nine of ten, but about one magnetic run in fifty ended in another state."}, "notes": ["The moments are spins alone, and a site's is that within a sphere whose radius is about 0.4 of its atom's shortest bond.", "A label such as Pt1 counts that element's sites, in the structure's order.", "The values with spin–orbit coupling rest on a further run, with no atom moved and the spins started along c. All the others leave it out.", "Without a U, r²SCAN can turn an insulating oxide or halide with moments into a metal.", "r²SCAN can give a metal moments that are too large, or that the real one lacks, and can choose the wrong order."], "caution": "Some of these results are doubtful; see the notes after them.", "structure": {"cell": {"a": 11.145, "c": 11.144}, "sites": [["Rb", "18f", 0.0212, 0.3914, 0.3506], ["Pt", "3a", 0, 0, 0], ["Pt", "3b", 0, 0, 0.5], ["Pt", "6c", 0, 0, 0.2498], ["O", "18f", 0.0174, 0.1384, 0.3753], ["O", "18f", 0.0205, 0.14, 0.875]], "relaxed_in": "r²SCAN", "starting_structure": "a guess, made by putting other elements into another crystal's structure, and relaxing or resizing it with learned potentials"}, "values": {"magnetic_order": "ferromagnetic", "kind_of_order_is_decided_in_this_method": false, "net_moment_μB_per_formula_unit": 1.0, "magnetisation_T": 0.058, "site_moments_μB": {"Pt1": 0.15, "Pt2": 0.2, "Pt3": 0.17, "O1": 0.1, "O2": 0.08}, "spin_polarisation_at_fermi_level_percent": -83, "whole_band_gap_of_the_insulating_spin_eV": 2.78, "with_spin_orbit": {"sizes_of_spin_moments_μB": {"Pt": 0.0}, "net_spin_moment_μB_per_formula_unit": 0.0}, "without_it_on_the_same_k_points": {"sizes_of_spin_moments_μB": {"Pt": 0.17}, "net_spin_moment_μB_per_formula_unit": 1.0}, "list_of_orders": [{"order": "parallel spins", "energy_meV_per_magnetic_atom": 0}, {"order": "spins opposed in 2/3 of the Pt2–Pt3 pairs at 6.50 Å", "energy_meV_per_magnetic_atom": 0.7}, {"order": "no moments", "energy_meV_per_magnetic_atom": 19.9}]}, "ground_state": {"method": "r²SCAN", "program": "dft", "energy_above_hull_meV_per_atom": 0}, "notes_on_the_results": {"notes": ["By their coarse meshes of k-points, the list's energies can be several meV off.", "The polarisation is averaged over about 0.1 eV, and is negative since it favours the minority spin.", "The magnetic order is undecided, since the lowest states are too close to rank with confidence. One of them has opposed spins and no net moment, and the values are for another.", "No state is clearly lower than this one, of those found from 11 collinear starts. The list's distances and energies, per Pt, are from rougher runs with fewer k-points, on the structure relaxed from parallel spins. With the full k-points, and relaxed only where that promised a gain, the best other state lies 0.2 meV per Pt lower. That is so slight that parallel spins are shown by convention.", "The ground state's Fermi level lies about 0.3 eV below a gap of about 2.4 eV, with 2 holes between them for every 22 atoms. It is a half-metal, with its gap in the majority spin. The polarisation's average reaches an edge of that gap, so the polarisation isn't a half-metal's 100% in the other spin, and the crystal may only be near one.", "Its states at the Fermi level have no value with spin–orbit coupling, since the ground state and the further runs with it and without it don't all have the same net moment, which may or may not be the coupling's doing.", "The moments vanish in a run with spin–orbit coupling, so the magnetic order that is given may exist only without it."]}}